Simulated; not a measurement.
{"reaction": "Ni(CO)3 + CH4 → NiH(CH3)(CO)3", "what": "Oxidative addition in the gas: the metal inserts into the C–H bond of CH4.", "about": "One reaction of two uncharged molecules in the gas. The first is a precursor for atomic layer or chemical vapour deposition, a fragment of one or the product of its earlier exchanges, and the other a co-reactant, etchant, by-product or radical that it may meet. Such reactions run where doses overlap, and are only analogues of those on a surface. The reaction was listed by rule, so the same pair may react faster in another way, and its molecules may never have been made. Each is taken as a monomer, though some, such as BH3 and many of Al's, dimerise. Formulas show which atoms are joined, and no multiple bonds.", "method": {"program": "PySCF 2.15.1, in Gaussian basis sets with density fitting. Elements beyond Kr have scalar-relativistic core potentials, and lighter ones no relativity.", "search": "The learned potential OrbMol-v2 searched each molecule's shapes, conformers and spins. It sought the path from random guesses with the bonds half made, and by drawing the free molecules together, and followed each saddle down on both sides. Isomers of one complex are taken to interconvert freely.", "structures": "The lowest few forms of each molecule and the lowest path's saddles were relaxed in ωB97X-D3(BJ), in def2-TZVP with def2-SVP on C and H. So were that path's intermediates, and the reactants' complex and the deepest one where the potential binds them by over 34 kJ/mol, in one whole spin. That functional also gave the harmonic vibrations (by finite differences), the dipoles, the Mayer bond orders and the Hirshfeld charges, whose free atoms are spherical, spin-restricted Hartree–Fock ones.", "energies": "Single points on those structures in def2-TZVPD, with no counterpoise correction. ωB97M-V is the main method, and each molecule has the spin that is lowest in it. Open shells are unrestricted, and so is a singlet saddle, pair's complex or molecule with a partly filled d shell, where ωB97X-D3(BJ) finds that lower. Those states were tested for stability only in that functional, from which the others start. The d⁰ molecules of Cr, Ru and Os were tested too, unless a doubt says otherwise, but are taken as open shells only where all four functionals prefer that by 8 kJ/mol or more, since exact exchange favours it. Other singlet molecules are restricted and untested. r²SCAN has no exact exchange, and usually puts barriers too low. Spin–orbit coupling is left out, but for the levels of free O, OH and halogen atoms, which are from separate first-order PBE0 runs in our DFT code.", "CCSD(T)": "On restricted Hartree–Fock orbitals with a frozen core, in def2-TZVPP, plus MP2's change on going to def2-QZVPP. It isn't extrapolated to a complete basis. Transition metals' outer s and p shells, and the d shells of Ga to Br and In to I, are correlated in these valence bases with no counterpoise correction, which overbinds their saddles and complexes (by up to 26 kJ/mol, or 39%, in a few tests in MP2).", "thermal_terms": "Ideal gases at 1 bar, of rigid rotors with unscaled harmonic vibrations, each in one conformer. The entropy of modes under about 100 cm⁻¹ is damped by Grimme's formula. All the methods share these terms.", "rates": "Transition-state theory from the free reactants over each saddle, with Eckart's tunnelling. That is in series with their meeting, as hard spheres 5 Å across, and with the products' parting, by detailed balance with such a meeting (or for a single product, with its falling apart at kT/h). They're forward rates, in the limit of high pressure, with any complex in a steady state. An error of 10 kJ/mol changes one eightfold at 300 °C. The shared entropies' error can be tenfold too, and isn't in the spread."}, "known_errors": ["Against measurements on small molecules, ωB97M-V missed three of our five marks. Its reaction enthalpies are off by 7 kJ/mol on average (8%) in 27 cases with no transition metal, which passed, and by 20 (24%) in 14 with one, which missed. Its 16 rates of abstraction are off threefold on average, which passed. Its 12 other rates are off twentyfold, and their changes between like cases by 106%, which missed. The worst are its only two of transition metals: Ti(NMe2)4 with NH3 is ten million times too slow, for no known reason, and Fe(CO)4 with H2, which changes spin, 20,000 times too fast. Its 20 activation energies are off by 7 kJ/mol (42%), which missed. In that order CCSD(T), which lacks that Ti case, is off by 6%, 16%, elevenfold, eightfold and 21%. Four more cases have no calculated rate. Nearly all the rates are of silanes and germanes, and none is of Mo, W, Ru, Rh or Ir, nor of an exchange between centres, a silylation, an addition to an oxo or a transfer of O.", "In 47 random cases with a rate, most of them small, a separate search from other random starts gave one over ten times higher in 1 (2%), by 300,000 times, and over ten times lower in 2.", "DFT refines only the potential's lowest saddle for a stage, unless that fails. "], "molecules": {"Ni(CO)3": {"spin": "singlet", "charges_e": ["Ni -0.04"], "dipole_D": 0.0, "symmetry_number": 6}, "CH4": {"spin": "singlet", "reacting_bonds": ["C–H 1.10 Å, order 1.00"], "dipole_D": 0.0, "symmetry_number": 12}, "NiH(CH3)(CO)3": {"spin": "singlet", "reacting_bonds": ["Ni–C 2.00 Å, order 0.82", "Ni–H 1.48 Å, order 0.69"], "charges_e": ["Ni -0.01"], "dipole_D": 0.01, "symmetry_number": 3}}, "the_parted_bond_in_the_product": "C–H 3.49 Å, order 0.11", "reaction_enthalpy_at_298_K_kJ_mol": {"ωB97M-V": 133.0, "PW6B95-D3(BJ)": 145.0, "PBE0-D3(BJ)": 133.3, "r²SCAN-D4": 115.5, "CCSD(T)": 113.4, "range": "31.6 kJ/mol, 25% of their mean size", "signs": "agree"}, "of_which_zero_point_kJ_mol": 0.4, "reaction_entropy_at_298_K_J_mol_K": -139.3, "ωB97M-V_reaction_free_energy_at_1_bar_kJ_mol": {"100 °C": 185.1, "200 °C": 199.0, "300 °C": 212.5, "400 °C": 225.8}, "paths": [{"whole_spin": "singlet", "tries": 216, "path": "The lowest found. A lower one may exist.", "another_search": "Those tries were in two searches, of which the other found no path.", "stages": [{"saddle_between": "the reactants' complex and the product, by descents in DFT", "imaginary_mode_cm-1": "565i", "enthalpy_over_the_free_reactants_at_298_K_kJ_mol": {"ωB97M-V": 224.4, "PW6B95-D3(BJ)": 226.7, "PBE0-D3(BJ)": 212.1, "r²SCAN-D4": 197.8, "CCSD(T)": 197.9, "range": "28.9 kJ/mol, 14% of their mean size", "signs": "agree"}, "of_which_zero_point_kJ_mol": -3.5, "entropy_at_298_K_J_mol_K": -132.0, "parting": ["C–H 2.79 Å, order 0.00"], "forming": ["Ni–C 2.07 Å, order 0.68", "Ni–H 1.45 Å, order 0.73"], "charge_on_the_first_reactants_atoms_e": 0.19, "structure_Å": "Ni 0.00 0.00 0.00; C 0.97 -0.46 -1.51; O 1.46 -0.86 -2.45; C 0.93 -0.80 1.28; O 1.43 -1.39 2.12; C -0.99 1.33 -0.62; O -1.73 2.11 -1.00; C -1.43 -1.48 -0.22; H -2.15 -1.41 0.61; H -1.98 -1.38 -1.17; H -0.98 -2.49 -0.19; H -0.42 0.70 1.20"}]}], "rates": {"°C": [100, 200, 300, 400], "log10_rate_constant_cm3_per_molecule_and_s": {"ωB97M-V": [-44.6, -37.9, -33.4, -30.2], "PW6B95-D3(BJ)": [-45.0, -38.1, -33.6, -30.4], "PBE0-D3(BJ)": [-42.9, -36.5, -32.3, -29.3], "r²SCAN-D4": [-40.9, -34.9, -31.0, -28.2], "CCSD(T)": [-40.9, -34.9, -31.0, -28.2], "range": [4.1, 3.2, 2.6, 2.2]}, "ωB97M-V_log10_chance_per_collision": [-35.4, -28.7, -24.3, -21.1], "ωB97M-V_limited_at_300_°C_by": "a saddle", "ωB97M-V_tunnelling_factor_at_the_highest_saddle": [1.2, 1.1, 1.1, 1.1]}, "doubts": ["A single product has to lose its energy in collisions, so at a reactor's low pressure the rate can be far lower, or the product may fall apart in another way.", "Some of these results are doubtful; see the notes after them."], "notes_on_the_results": {"doubts": ["CCSD(T) is unsure for NiH(CH3)(CO)3, whose T1 diagnostic is 0.049.", "In ωB97X-D3(BJ) NiH(CH3)(CO)3 has a singlet form at least 153 kJ/mol lower, in which a new C–H bond has formed and a ligand has left the Ni, so it may not last.", "CCSD(T) is unsure for the singlet saddle, whose T1 diagnostic is 0.048.", "Only one of the two searches found the lowest saddle, and it found no other near it. So this pair's saddles are easily missed, and a far lower one may exist."]}, "run_times": ["search over shapes, conformers and spins, with the learned potential OrbMol-v2, 3 runs (5 to 12 atoms): 9 to 67 s each on 4 vCPUs (AMD EPYC, Intel Xeon).", "ωB97X-D3(BJ) relaxations and vibrations, and single points in four functionals, in PySCF, 2 runs (7 to 12 atoms): 214 to 580 s each on 8 vCPUs (Intel Xeon).", "ωB97X-D3(BJ) relaxations and vibrations, and single points in four functionals, in PySCF (5 atoms): 15 s on 4 vCPUs (AMD EPYC).", "search for a reaction's path, with the learned potential OrbMol-v2, 2 runs (12 atoms): 242 to 629 s each on 16 vCPUs (AMD EPYC, Intel Xeon).", "ωB97X-D3(BJ) saddle search and vibrations, and single points in four functionals, in PySCF (12 atoms): 1,579 s on 8 vCPUs (AMD EPYC).", "CCSD(T) in a triple-zeta basis, and MP2 in that and a quadruple-zeta one, in PySCF, 3 runs (7 to 12 atoms): 718 to 3,103 s each on 16 vCPUs (AMD EPYC, Intel Xeon).", "CCSD(T) in a triple-zeta basis, and MP2 in that and a quadruple-zeta one, in PySCF (5 atoms): 7 s on 4 vCPUs (AMD EPYC)."]}